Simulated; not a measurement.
{"formula": "FrGdHgSe3", "space_group": "Cmcm", "property": "magnetic ordering temperature, exchange couplings and magnons", "method": {"name": "r²SCAN+rVV10 fit to collinear orders' energies, with a classical Monte Carlo", "program": "The DFT code and UppASD 6.0.2", "known_error": "Our tests had too few crystals with such spins to give its error."}, "notes": ["The couplings are from the energies of collinear orders, with the relaxed crystal held. 12 runs were made, in cells of up to 24 atoms. The k-meshes have 12 to 24 points.", "The Curie–Weiss temperature is much rougher than an ordering temperature, and can have the wrong sign where couplings compete.", "A coupling's neighbours are the number of such pairs that an atom of its first site has, on average.", "With the same couplings, quantum spins S would have mean-field and Curie–Weiss temperatures (S + 1)/S times as large as these classical ones.", "The model leaves out the spins' dipolar energy, which matters where they order at a few kelvin.", "The values leave out spin–orbit coupling.", "The remaining notes are on the crystal's structure and ground state.", "Nearly all the compounds of Fr from which the hull is built are copies of like elements' compounds, so a missing competing phase is likelier than usual.", "The gap in r²SCAN+rVV10 is typically 20 to 30% too narrow, by our tests.", "With spin–orbit coupling a gap in r²SCAN+rVV10 is usually too narrow, so it needn't be nearer the real one than the gap without.", "r²SCAN+rVV10 can choose the wrong magnetic order, or give one to a crystal that really has none."], "caution": "Some of these results are doubtful; see the notes after them.", "structure": {"cell": {"a": 4.277, "b": 16.136, "c": 11.111}, "sites": [["Fr", "4c", 0, 0.257, 0.25], ["Gd", "4a", 0, 0, 0], ["Hg", "4c", 0, 0.548, 0.25], ["Se", "4c", 0, 0.9417, 0.25], ["Se", "8f", 0, 0.3793, 0.5414]], "relaxed_in": "r²SCAN+rVV10", "starting_structure": "a guess, made by putting other elements into another crystal's structure, with its cell estimated from like compounds, by learned potentials and a fit to DFT's volumes"}, "values": {"neel_temperature_K": 3.0, "mean_field_temperature_K": 7.4, "curie_weiss_temperature_K": -8.1, "model_keeps_the_order": true, "magnon_bandwidth_meV": 0.55, "fastest_magnon_speed_km_per_s": 0.3, "mean_spins_with_what_they_induce_μB": {"Gd": 7.0}, "chief_couplings": [{"pair": "Gd–Gd", "distance_Å": 4.28, "neighbours": 2, "spins": "opposed", "J_meV": -0.56}, {"pair": "Gd–Gd", "distance_Å": 5.56, "neighbours": 2, "spins": "opposed", "J_meV": -0.44}, {"pair": "Gd–Gd", "distance_Å": 7.01, "neighbours": 4, "spins": "parallel", "J_meV": -0.02}]}, "ground_state": {"method": "r²SCAN+rVV10", "program": "dft", "energy_above_hull_meV_per_atom": 0, "magnetic_order": "antiferromagnetic"}, "notes_on_the_results": {"notes": ["They are fitted to E = −Σ J e·e over pairs of unit vectors, so a positive J favours parallel spins. There are 4 couplings, out to 8.3 Å, which take in those of longer bonds. Of the couplings, 1 is too small to tell from none, and taken as none. The model lacks a coupling between spins two steps apart along a row of neighbours, at 8.6 Å, which no order in a merely doubled cell can show. The fit misses the energies by 0.04 meV per spin, where those energies span 2.0 meV per spin. So large a misfit could hide weak couplings that matter, so the results are rough.", "All of one atom's couplings add up to: Gd +1.92 meV. In such a sum each counts as positive where it favours this order. In the model, parallel spins lie 2.0 meV per spin above this order, with the structure held.", "In the model this order is stable against every small turn, so no spiral, canting or other order lies lower. But the coupling that the model lacks, two steps along a row, can turn such an order into a spiral, and usually lowers the ordering temperature. So a spiral isn't ruled out for the crystal.", "In one direction its order has next to no stiffness, since its layers or chains are hardly coupled or since couplings cancel, and a lone layer or chain of such spins never quite orders. So the Monte Carlo's figure is only an estimate: the temperature at which the order spreads across the finite sample that was simulated, or across one of its layers. Whether and where the real crystal orders would depend on its anisotropy and on quantum fluctuations, which are left out.", "The magnons are from linear spin-wave theory without anisotropy. The long waves' speed in the slowest direction couldn't be settled.", "The remaining notes are on the crystal's structure and ground state.", "The ground state's band edges weren't searched for again with spin–orbit coupling, so its gap with that may be too wide."]}, "run_times": {"this_property": ["r²SCAN+rVV10 single point, 7 runs (24 atoms, spin-polarised): from 2.2 min (12 k-points) to 9.4 min (24 k-points) on 16 vCPUs (Intel Xeon), summing to 32 min.", "r²SCAN+rVV10 single point, 5 runs (spin-polarised): from 4.1 min (12 atoms, 24 k-points) to 36 min (24 atoms, 12 k-points) on 4 vCPUs (Intel Xeon), summing to 82 min.", "UppASD, classical Heisenberg Monte Carlo temperature scan with the model's ground state and spin waves (4 spins and 16 couplings per cell, supercells of some thousands of spins): 35 s on 16 vCPUs (AMD EPYC).", "Together these used 14 vCPU-hours."]}}